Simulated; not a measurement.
{"series": "Adsorption of the hydrides of group 16 on bare C54-TiSi₂(001)", "what_changes": "the element", "about": "These values are gathered from the members' own records, and the series may have further members that aren't given here. A pair of members is compared in the methods that have both. The methods disagree on it if two put it in opposite orders, each by more than any stated margin, and it's otherwise too close to tell if one is within that margin. Signs are counted likewise. A percentage is null where the mean size is within the margin. Agreement between methods doesn't show that they're right.", "quantities": [{"quantity": "adsorption energy, in eV", "methods_and_checks": ["Plane-wave PAW DFT, with one adsorbate in a periodic slab's cell. A learned potential proposed the poses, r²SCAN+rVV10 relaxed the best, and the other functionals took its lowest structure, which they relaxed again on metals and left as it was elsewhere, so another form may be lower in them. Each value is for the lowest structure found in which the adsorbate stays whole, counted from the clean slab and the free adsorbate, and is negative for binding. A member that reacted in every start, or in effect in its lowest structure, is missing. Reactions weren't searched for and no barrier was calculated, so a member with no remark on a lower product may be only metastable too. Members can also differ in their cell, as each one's coverage shows, and unlike surfaces in their slab's thickness and in how fully they're ended."], "members": [{"member": "H2O", "note": "0.6 per nm²; O bonded to the surface's Ti at 2.20 Å; counted from a metastable form of the clean slab; its class is unchecked against measurements", "r²SCAN+rVV10": -1.03, "rev-vdW-DF2": -0.93, "optB88-vdW": -0.97, "RPBE": -0.56}, {"member": "H2S", "note": "0.6 per nm²; S bonded to the surface's Ti at 2.60 Å; counted from a metastable form of the clean slab; the search also met a lower product of a reaction, at -1.81 eV in r²SCAN+rVV10; its class is unchecked against measurements", "r²SCAN+rVV10": -0.92, "rev-vdW-DF2": -0.9, "optB88-vdW": -0.93, "RPBE": -0.43}, {"member": "H2Se", "note": "0.6 per nm²; Se bonded to the surface's Ti at 2.72 Å; counted from a metastable form of the clean slab; the search also met a lower product of a reaction, at -1.98 eV in r²SCAN+rVV10; its class is unchecked against measurements", "r²SCAN+rVV10": -0.93, "rev-vdW-DF2": -0.91, "optB88-vdW": -0.95, "RPBE": -0.44}], "agreement": {"margin": 0.05, "all methods": {"on_each_member's_sign": {"agree": 3, "disagree": 0}, "on_each_pair's_order": {"agree": 0, "disagree": 0, "too_close_to_tell": 3}}, "rev-vdW-DF2 against r²SCAN+rVV10": {"on_each_member's_sign": {"agree": 3, "disagree": 0}, "on_each_pair's_order": {"agree": 0, "disagree": 0, "too_close_to_tell": 3}, "mean_difference": 0.0467, "mean_absolute_difference_as_percent_of_the_mean_size": 4.9, "mean_absolute_difference_in_changes_between_members_as_percent_of_their_mean_size": 72.7}, "optB88-vdW against r²SCAN+rVV10": {"on_each_member's_sign": {"agree": 3, "disagree": 0}, "on_each_pair's_order": {"agree": 0, "disagree": 0, "too_close_to_tell": 3}, "mean_difference": 0.01, "mean_absolute_difference_as_percent_of_the_mean_size": 3.1, "mean_absolute_difference_in_changes_between_members_as_percent_of_their_mean_size": 72.7}, "RPBE against r²SCAN+rVV10": {"on_each_member's_sign": {"agree": 3, "disagree": 0}, "on_each_pair's_order": {"agree": 2, "disagree": 0, "too_close_to_tell": 1}, "mean_difference": 0.483, "mean_absolute_difference_as_percent_of_the_mean_size": 50.3, "mean_absolute_difference_in_changes_between_members_as_percent_of_their_mean_size": 18.2}}}]}